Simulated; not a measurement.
{"formula": "BiTa3(PO4)6", "space_group": "R3", "property": "Bader charges", "method": {"name": "r²SCAN, with Bader's analysis of the density", "program": "our DFT code", "known_error": "In our tests on over 100 crystals, our DFT code's and VASP's mean charges of an element differed by 0.01 e in the median, and by about 0.3 e at most, in perchlorates, where our DFT code's match a calculation with all the electrons."}, "notes": ["Sites are numbered by element in the order of the structure's list, and are given only where an element's atoms differ by 0.05 e or more.", "A Bader charge is not an oxidation state: in a salt it's usually smaller, and in an alloy it also counts how the atoms share the space.", "Our own script averages the atoms' charges, and gives any maximum of the density on a bond between two like atoms of a non-metal or metalloid to those atoms.", "The values leave out spin–orbit coupling.", "The remaining notes are on the crystal's structure and ground state.", "With spin–orbit coupling a gap in r²SCAN is usually too narrow, so it needn't be nearer the real one than the gap without."], "structure": {"cell": {"a": 8.741, "c": 22.483}, "sites": [["Bi", "3a", 0, 0, 0.0001], ["Ta", "3a", 0, 0, 0.2223], ["Ta", "3a", 0, 0, 0.5051], ["Ta", "3a", 0, 0, 0.7221], ["P", "9b", 0.0451, 0.6669, 0.7816], ["P", "9b", 0.0772, 0.3852, 0.2802], ["O", "9b", 0.0201, 0.1874, 0.2745], ["O", "9b", 0.0241, 0.82, 0.4611], ["O", "9b", 0.0597, 0.8491, 0.77], ["O", "9b", 0.0676, 0.834, 0.0629], ["O", "9b", 0.1586, 0.4093, 0.6146], ["O", "9b", 0.158, 0.6873, 0.8374], ["O", "9b", 0.1905, 0.4702, 0.2248], ["O", "9b", 0.1951, 0.4597, 0.3361]], "relaxed_in": "r²SCAN", "starting_structure": "a guess, made by putting other elements into another crystal's structure, and relaxing or resizing it with learned potentials"}, "values": {"mean_charges_e": {"Bi": 2.24, "Ta": 3.17, "P": 3.91, "O": -1.47}, "charges_of_unlike_sites_e": {"O1": -1.44, "O2": -1.44, "O3": -1.44, "O4": -1.52, "O5": -1.52, "O6": -1.46, "O7": -1.47, "O8": -1.46}, "mean_basin_volumes_Å3": {"Bi": 17.4, "Ta": 9.0, "P": 2.8, "O": 16.7}}, "ground_state": {"method": "r²SCAN", "program": "our DFT code", "energy_above_hull_meV_per_atom": 0, "magnetic_order": "none"}, "notes_on_the_results": {"notes": ["The basins leave out 7% of the cell, where the density is under 0.001 electrons per bohr³.", "The remaining notes are on the crystal's structure and ground state.", "Without spin–orbit coupling, a wide gap in r²SCAN of an oxide of Bi is typically within about 10% of the measured edge of absorption."]}, "run_times": {"this_property": ["Our DFT code, r²SCAN single point with Bader charges (34 atoms, 98 k-points): 24 s on 16 vCPUs (AMD EPYC)."]}}